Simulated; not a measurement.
{"series": "Interstitials at the coherent twin boundary on (1 1 1) in fcc Ag", "what_changes": "the guest", "about": "These values are gathered from the members' own records, and the series may have further members that aren't given here. A pair of members is compared in the methods that have both. The methods disagree on it if two put it in opposite orders, each by more than any stated margin, and it's otherwise too close to tell if one is within that margin. Signs are counted likewise. A percentage is null where the mean size is within the margin. Agreement between methods doesn't show that they're right.", "quantities": [{"quantity": "the segregation energy on the lowest site found in the fault's own layers, in eV", "methods_and_checks": ["Each energy is against a site far from the fault, and is negative where the fault binds the guest. r²SCAN relaxed a member in VASP 6.6.1, with plane waves and PAW, and any other functional is a single point on that structure, scaled to its own volume but for HSE06 and TASK. These segregation energies haven't been checked against measurements. Any checks and tests that are quoted were made in another program, our DFT code, on like cells. On six nonmagnetic solutes in metals, the two programs' segregation energies differed on average by 0.005 eV (6%) in r²SCAN, and 0.006 (9%) in PBEsol and RPBE."], "members": [{"member": "interstitial B", "r2SCAN": -0.061, "PBEsol": -0.072, "RPBE": -0.043}, {"member": "interstitial C", "r2SCAN": -0.091, "PBEsol": -0.105, "RPBE": -0.07}, {"member": "interstitial N", "r2SCAN": -0.103, "PBEsol": -0.118, "RPBE": -0.082}, {"member": "interstitial O", "r2SCAN": -0.097, "PBEsol": -0.116, "RPBE": -0.077}], "agreement": {"margin": 0.01, "all methods": {"on_each_member's_sign": {"agree": 4, "disagree": 0}, "on_each_pair's_order": {"agree": 4, "disagree": 0, "too_close_to_tell": 2}}, "PBEsol against r2SCAN": {"on_each_member's_sign": {"agree": 4, "disagree": 0}, "on_each_pair's_order": {"agree": 4, "disagree": 0, "too_close_to_tell": 2}, "mean_difference": -0.0147, "mean_absolute_difference_as_percent_of_the_mean_size": 16.8, "mean_absolute_difference_in_changes_between_members_as_percent_of_their_mean_size": 18.9}, "RPBE against r2SCAN": {"on_each_member's_sign": {"agree": 4, "disagree": 0}, "on_each_pair's_order": {"agree": 4, "disagree": 0, "too_close_to_tell": 2}, "mean_difference": 0.02, "mean_absolute_difference_as_percent_of_the_mean_size": 22.7, "mean_absolute_difference_in_changes_between_members_as_percent_of_their_mean_size": 7.6}}}]}